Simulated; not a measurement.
{"formula": "TiMn3P2", "space_group": "C2/m", "property": "plasma frequency and Fermi velocity", "method": {"name": "r²SCAN", "program": "The DFT code and BoltzTraP2 26.3.1", "known_error": "In our tests on 28 metals, its plasma frequencies missed the measured ones by 13% in the median and were mostly too high, most of all in the magnets Fe and FeSn, at 1.7 and 2.6 times the measured."}, "notes": ["BoltzTraP2 interpolated the bands from 1828 irreducible k-points. The sums over the Fermi surface are at 300 K, without spin–orbit coupling. The plasma frequency is Drude's, unscreened. All electrons are taken to have one mean free path λ, which isn't calculated. Correlations that make electrons heavier are left out.", "These are the figures of the magnetic order that is given, and can change much with that order.", "The remaining notes are on the crystal's structure and ground state.", "r²SCAN can give a metal moments that are too large, or that the real one lacks, and can choose the wrong order."], "structure": {"cell": {"a": 15.372, "b": 3.453, "c": 9.162, "beta": 106.81}, "sites": [["Ti", "2a", 0, 0, 0], ["Ti", "4i", 0.1472, 0, 0.692], ["Mn", "2d", 0, 0.5, 0.5], ["Mn", "4i", 0.0437, 0, 0.3436], ["Mn", "4i", 0.2143, 0, 0.3981], ["Mn", "4i", 0.3208, 0, 0.034], ["Mn", "4i", 0.3846, 0, 0.7976], ["P", "4i", 0.2058, 0, 0.1489], ["P", "4i", 0.3598, 0, 0.5256], ["P", "4i", 0.4561, 0, 0.2078]], "relaxed_in": "r²SCAN", "starting_structure": "a guess, made by putting other elements into a known structure and scaling its cell"}, "values": {"plasma_frequency_eV": 1.85, "rms_fermi_velocity_1e5_m_per_s": 1.98, "resistivity_times_mean_free_path_1e-16_ohm_m2": 30.9, "lowest_plasma_frequency_eV": 1.61, "highest_plasma_frequency_eV": 2.19, "resistivity_times_mean_free_path_along_best_axis_1e-16_ohm_m2": 22.7, "resistivity_times_mean_free_path_along_worst_axis_1e-16_ohm_m2": 38.5, "spin_polarisation_of_current_percent": 8}, "ground_state": {"method": "r²SCAN", "program": "dft", "energy_above_hull_meV_per_atom": 165, "magnetic_order": "ferrimagnetic"}, "notes_on_the_results": {"notes": ["The plasma frequency is 2.19 eV at 13° from a, 1.71 at 13° from the normal to the ab plane and 1.61 along b, with a root mean square of 1.85.", "The resistivity times λ is 22.7 × 10⁻¹⁶ Ω m² at 13° from a, 36.8 at 13° from the normal to the ab plane and 38.5 along b, with a harmonic mean of 30.9.", "The mean plasma frequency is 1.37 eV for the majority spin and 1.25 eV for the minority spin, which add in squares. In these sums the two spins have 0.29 and 0.15 states per eV and atom, with root-mean-square velocities of 1.80 and 2.29 × 10⁵ m/s. With one relaxation time, the current's spin polarisation is 8%, in favour of the majority spin."]}, "run_times": {"this_property": ["r²SCAN single point with band energies, 12 runs (18 atoms, 432 k-points, spin-polarised): from 37 s (bands at 264 k-points) to 2.3 min (bands at 320 k-points) on 16 vCPUs, summing to 17 min.", "BoltzTraP2, band interpolation and Boltzmann transport, 4 runs (18 atoms, 15 bands): from 4 s (104 irreducible k-points) to 18 s (1,828 irreducible k-points) on 4 vCPUs (AMD EPYC), summing to 34 s.", "Together these used 4.5 vCPU-hours."]}}